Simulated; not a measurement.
{"series": "Thermal ALD from Ti(N(CH3)2)4 and SiCl4 and then H2", "what_changes": "the film or its face", "about": "These values are gathered from the members' own records, and the series may have further members that aren't given here. A pair of members is compared in the methods that have both. The methods disagree on it if two put it in opposite orders, each by more than any stated margin, and it's otherwise too close to tell if one is within that margin. Signs are counted likewise. A percentage is null where the mean size is within the margin. Agreement between methods doesn't show that they're right.", "quantities": [{"quantity": "the lowest temperature at which the precursor by itself goes on depositing its metal, or a carbide, nitride, oxide or phosphide of it, in K", "methods_and_checks": ["Our own mean-field simulations of thermal ALD on one face of the film, every 25 °C from 50 to 650 °C, with rate constants from plane-wave DFT: rev-vdW-DF2's structures and vibrations, and each functional's single points. Doses are 10 Pa of the precursor for 2 s and 100 Pa of each co-reactant for 10 s. optB88-vdW is close kin to rev-vdW-DF2, and RPBE has no dispersion, which can give a molecule a false barrier to landing. The model has only the film's own surface and buries free carbon only where a quantity says so, so it can miss the decomposition that ends a real window. It assumes that by-products never return, so that an uphill cycle can run, that a dose of Si or B limits itself, and that just one layer of a compound film can react in a cycle, and mixes freely. It also assumes that H and a co-reactant's own species don't crowd the precursor's, though in DFT's layers they do. Many windows rest on that, so a note gives rev-vdW-DF2's value with shared crowding where it differs. Each cycle has its own list of steps, whose choice can change a carbon-bearing precursor's growth hundreds of times, and decide whether there is any. A full layer can jam, since a step's products need their whole size in it, which can give a false lack of growth. Growth can be very sensitive to those sizes: making one residue 7% smaller cut one cycle's a hundredfold, and giving fragments that differ only in H their own sizes, in place of one, moved some onsets by over 200 K, in several functionals alike. Growth counts as the film's where it's near its composition, the precursor doesn't go on depositing with its residues, and no one foreign solid stays favoured, with over one atom a nm² of its foreign elements on the face, through all the doses (in unlimited growth, the precursor's) of the last cycle, or of most of the last ones where they swing. One usually is after some dose, so a real film may be impure. Growth doesn't count as self-limited where a longer dose of the precursor, or of a co-reactant with Al or Zn, was found to raise the deposit steeply, to several layers. All four functionals put every checked deposition from a halide, a carbonyl or RuO4 too far uphill, by about half of its enthalpy's mean size, so a lack of growth, or etching, may be false even where they agree. This model missed our pass mark against published processes (70% of each outcome right, and temperatures within 50 K, better than guessing their median and 75% in order). So did an earlier version, whose cases guided its changes. It ran at its own doses, on flat faces, and is fitted to no case, but wasn't built blind to any. Growth counted, self-limited or not, at any temperature that the paper tried, unless one foreign solid stayed favoured. The figures are rev-vdW-DF2's. Its new cases are too few for a pass. Of 6 processes that grew the metal, it grew it in 3, but all of those are just old cases with one more dose. In 6 that grew an oxide or a nitride, it grew no metal, but nothing else either. For 7 precursors, its temperatures of decomposition were a mean 219 K from the published ones (42% of the absolute temperature; +162 K with its sign), or 120 K (23%; +40 K) if their carbon can become graphite, against 85 K for guessing their median. Many of the published ones are only upper bounds, and one is disputed. On the old cases, which are no test of the changes, it grew the metal in 19 of the 24 that did (RPBE in 4, and rev-vdW-DF2 in 2 if every adsorbate crowds every other), and wrongly in 3 of the 11 that didn't. It was off by 78 K (16%; +58 K) in 18 lowest reported temperatures of growth, against 47 K for guessing, and by 267 K (50%; +255 K) in 8 of decomposition, or 126 K (24%; +37 K) with graphite, against 86 K. Temperatures outside 50 to 650 °C count as those ends, and without graphite 9 of the 15 precursors didn't decompose below 650 °C. Most of the processes that grew the metal burn the ligands of Ru, Rh or Ir, and none confirms the model's growth from a chloride, or of a silicide or an aluminide. The model also missed our pass mark on published processes for Co, Cu, Ni, Pt, W and four nitrides, with no silicide or aluminide among them. They were listed beforehand, but the model was then changed after runs on closely related cycles, and a few weren't calculated. In rev-vdW-DF2 it grew the metal in 13 of 15 that did (7 if every adsorbate crowds every other, and 4 in RPBE), though two of those were only a Cu precursor's own decomposition. The count stayed at 13 until more of nitrogen's steps were added, which made it 14, but that came after these results had been seen, so the gain is no test. It grew the metal in just 2 of 12 more that had been set aside as poorer tests. It grew a conducting nitride in 2 of 10 that did, and only from 450 °C. Of 28 that gave an oxide, another nitride or nothing, it wrongly grew the conductor in 11 (4 with that crowding), and nothing in 14. With O₂ or O₃ as the only co-reactant, all 12 processes of Co, Cu, Ni and W really gave oxides, but it gave the metal in 7. It was off by a mean 122 K (23% of the absolute temperature; +89 K with its sign) in 11 lowest reported temperatures of growth, most of all on the nitrides, against 79 K for guessing their median. In 11 temperatures of decomposition, many only bounds and none on Cu or Ni, it was off by 264 K (51%; +264 K), or 135 K (26%; +84 K) with graphite, against 66 K. Those figures count as 650 °C the 2 that didn't grow below that, and the 7 that didn't decompose (1 with graphite)."], "members": [{"member": "C49-TiSi₂(021)", "note": "No temperature can be given in rev-vdW-DF2, r²SCAN+rVV10, optB88-vdW and RPBE. The precursor's carbon has no sink in the model's main runs, so any that stays shuts the face, and limits the growth by assumption. A lack of deposition by the precursor alone, or a window's upper end, is therefore no sign that it's stable. In the other limit, if its carbon can also become graphite with no barrier, which may be too easy, the precursor alone first goes on depositing at 600 °C in rev-vdW-DF2. Only bare C atoms and chains become graphite, so any other fragments can jam the face, and delay that by over 100 K."}, {"member": "C54-TiSi₂(111)", "note": "No temperature can be given in RPBE. With shared crowding, 448 K. Any metal from the precursor by itself grows at this compound face's rates, though it would soon cover the face, so such growth may be false. The precursor's carbon has no sink in the model's main runs, so any that stays shuts the face, and limits the growth by assumption. A lack of deposition by the precursor alone, or a window's upper end, is therefore no sign that it's stable. In the other limit, if its carbon can also become graphite with no barrier, which may be too easy, the precursor alone first goes on depositing at 150 °C in rev-vdW-DF2. Only bare C atoms and chains become graphite, so any other fragments can jam the face, and delay that by over 100 K. Near or below the simulated amounts of N*, DFT's layers rebuild the face or react, so their saturation is unsure, and a real face may go on reacting.", "rev-vdW-DF2": 523.0, "r²SCAN+rVV10": 523.0, "optB88-vdW": 473.0}, {"member": "C54-TiSi₂(131)", "note": "No temperature can be given in rev-vdW-DF2, r²SCAN+rVV10, optB88-vdW and RPBE. The precursor's carbon has no sink in the model's main runs, so any that stays shuts the face, and limits the growth by assumption. A lack of deposition by the precursor alone, or a window's upper end, is therefore no sign that it's stable. In the other limit, if its carbon can also become graphite with no barrier, which may be too easy, the precursor alone first goes on depositing at 375 °C in rev-vdW-DF2. Only bare C atoms and chains become graphite, so any other fragments can jam the face, and delay that by over 100 K. Near or below the simulated amounts of N*, DFT's layers rebuild the face or react, so their saturation is unsure, and a real face may go on reacting."}, {"member": "TiSi(210)", "note": "No temperature can be given in RPBE. With shared crowding, 498 K. Any metal from the precursor by itself grows at this compound face's rates, though it would soon cover the face, so such growth may be false. The precursor's carbon has no sink in the model's main runs, so any that stays shuts the face, and limits the growth by assumption. A lack of deposition by the precursor alone, or a window's upper end, is therefore no sign that it's stable. In the other limit, if its carbon can also become graphite with no barrier, which may be too easy, the precursor alone first goes on depositing at 200 °C in rev-vdW-DF2. Only bare C atoms and chains become graphite, so any other fragments can jam the face, and delay that by over 100 K. Near or below the simulated amounts of N*, DFT's layers rebuild the face or react, so their saturation is unsure, and a real face may go on reacting.", "rev-vdW-DF2": 548.0, "r²SCAN+rVV10": 598.0, "optB88-vdW": 548.0}, {"member": "Ti₅Si₃(0001)", "note": "No temperature can be given in rev-vdW-DF2, r²SCAN+rVV10, optB88-vdW and RPBE. The precursor's carbon has no sink in the model's main runs, so any that stays shuts the face, and limits the growth by assumption. A lack of deposition by the precursor alone, or a window's upper end, is therefore no sign that it's stable. In the other limit, if its carbon can also become graphite with no barrier, which may be too easy, the precursor alone still stops up to 650 °C in rev-vdW-DF2. Other residues, or fragments that don't reach bare C, can still shut the face, so that is no sign of stability either."}], "agreement": {"margin": 25.0, "all methods": {"on_each_member's_sign": {"agree": 2, "disagree": 0}, "on_each_pair's_order": {"agree": 0, "disagree": 0, "too_close_to_tell": 1}}, "r²SCAN+rVV10 against rev-vdW-DF2": {"on_each_member's_sign": {"agree": 2, "disagree": 0}, "on_each_pair's_order": {"agree": 0, "disagree": 0, "too_close_to_tell": 1}, "mean_difference": 25.0, "mean_absolute_difference_as_percent_of_the_mean_size": 4.7, "mean_absolute_difference_in_changes_between_members_as_percent_of_their_mean_size": null}, "optB88-vdW against rev-vdW-DF2": {"on_each_member's_sign": {"agree": 2, "disagree": 0}, "on_each_pair's_order": {"agree": 0, "disagree": 0, "too_close_to_tell": 1}, "mean_difference": -25.0, "mean_absolute_difference_as_percent_of_the_mean_size": 4.7, "mean_absolute_difference_in_changes_between_members_as_percent_of_their_mean_size": null}}}, {"quantity": "the lowest temperature at which one dose of the precursor by itself leaves a C atom a nm² in broken ligands, in K", "methods_and_checks": ["Our own mean-field simulations of thermal ALD on one face of the film, every 25 °C from 50 to 650 °C, with rate constants from plane-wave DFT: rev-vdW-DF2's structures and vibrations, and each functional's single points. Doses are 10 Pa of the precursor for 2 s and 100 Pa of each co-reactant for 10 s. optB88-vdW is close kin to rev-vdW-DF2, and RPBE has no dispersion, which can give a molecule a false barrier to landing. The model has only the film's own surface and buries free carbon only where a quantity says so, so it can miss the decomposition that ends a real window. It assumes that by-products never return, so that an uphill cycle can run, that a dose of Si or B limits itself, and that just one layer of a compound film can react in a cycle, and mixes freely. It also assumes that H and a co-reactant's own species don't crowd the precursor's, though in DFT's layers they do. Many windows rest on that, so a note gives rev-vdW-DF2's value with shared crowding where it differs. Each cycle has its own list of steps, whose choice can change a carbon-bearing precursor's growth hundreds of times, and decide whether there is any. A full layer can jam, since a step's products need their whole size in it, which can give a false lack of growth. Growth can be very sensitive to those sizes: making one residue 7% smaller cut one cycle's a hundredfold, and giving fragments that differ only in H their own sizes, in place of one, moved some onsets by over 200 K, in several functionals alike. Growth counts as the film's where it's near its composition, the precursor doesn't go on depositing with its residues, and no one foreign solid stays favoured, with over one atom a nm² of its foreign elements on the face, through all the doses (in unlimited growth, the precursor's) of the last cycle, or of most of the last ones where they swing. One usually is after some dose, so a real film may be impure. Growth doesn't count as self-limited where a longer dose of the precursor, or of a co-reactant with Al or Zn, was found to raise the deposit steeply, to several layers. All four functionals put every checked deposition from a halide, a carbonyl or RuO4 too far uphill, by about half of its enthalpy's mean size, so a lack of growth, or etching, may be false even where they agree. This model missed our pass mark against published processes (70% of each outcome right, and temperatures within 50 K, better than guessing their median and 75% in order). So did an earlier version, whose cases guided its changes. It ran at its own doses, on flat faces, and is fitted to no case, but wasn't built blind to any. Growth counted, self-limited or not, at any temperature that the paper tried, unless one foreign solid stayed favoured. The figures are rev-vdW-DF2's. Its new cases are too few for a pass. Of 6 processes that grew the metal, it grew it in 3, but all of those are just old cases with one more dose. In 6 that grew an oxide or a nitride, it grew no metal, but nothing else either. For 7 precursors, its temperatures of decomposition were a mean 219 K from the published ones (42% of the absolute temperature; +162 K with its sign), or 120 K (23%; +40 K) if their carbon can become graphite, against 85 K for guessing their median. Many of the published ones are only upper bounds, and one is disputed. On the old cases, which are no test of the changes, it grew the metal in 19 of the 24 that did (RPBE in 4, and rev-vdW-DF2 in 2 if every adsorbate crowds every other), and wrongly in 3 of the 11 that didn't. It was off by 78 K (16%; +58 K) in 18 lowest reported temperatures of growth, against 47 K for guessing, and by 267 K (50%; +255 K) in 8 of decomposition, or 126 K (24%; +37 K) with graphite, against 86 K. Temperatures outside 50 to 650 °C count as those ends, and without graphite 9 of the 15 precursors didn't decompose below 650 °C. Most of the processes that grew the metal burn the ligands of Ru, Rh or Ir, and none confirms the model's growth from a chloride, or of a silicide or an aluminide. The model also missed our pass mark on published processes for Co, Cu, Ni, Pt, W and four nitrides, with no silicide or aluminide among them. They were listed beforehand, but the model was then changed after runs on closely related cycles, and a few weren't calculated. In rev-vdW-DF2 it grew the metal in 13 of 15 that did (7 if every adsorbate crowds every other, and 4 in RPBE), though two of those were only a Cu precursor's own decomposition. The count stayed at 13 until more of nitrogen's steps were added, which made it 14, but that came after these results had been seen, so the gain is no test. It grew the metal in just 2 of 12 more that had been set aside as poorer tests. It grew a conducting nitride in 2 of 10 that did, and only from 450 °C. Of 28 that gave an oxide, another nitride or nothing, it wrongly grew the conductor in 11 (4 with that crowding), and nothing in 14. With O₂ or O₃ as the only co-reactant, all 12 processes of Co, Cu, Ni and W really gave oxides, but it gave the metal in 7. It was off by a mean 122 K (23% of the absolute temperature; +89 K with its sign) in 11 lowest reported temperatures of growth, most of all on the nitrides, against 79 K for guessing their median. In 11 temperatures of decomposition, many only bounds and none on Cu or Ni, it was off by 264 K (51%; +264 K), or 135 K (26%; +84 K) with graphite, against 66 K. Those figures count as 650 °C the 2 that didn't grow below that, and the 7 that didn't decompose (1 with graphite)."], "members": [{"member": "C49-TiSi₂(021)", "note": "None up to 923 K in RPBE. Perhaps lower in rev-vdW-DF2, r²SCAN+rVV10 and optB88-vdW. The precursor's carbon has no sink in the model's main runs, so any that stays shuts the face, and limits the growth by assumption. A lack of deposition by the precursor alone, or a window's upper end, is therefore no sign that it's stable. In the other limit, if its carbon can also become graphite with no barrier, which may be too easy, the precursor alone first goes on depositing at 600 °C in rev-vdW-DF2. Only bare C atoms and chains become graphite, so any other fragments can jam the face, and delay that by over 100 K.", "rev-vdW-DF2": 323.0, "r²SCAN+rVV10": 323.0, "optB88-vdW": 323.0}, {"member": "C54-TiSi₂(111)", "note": "None up to 923 K in RPBE. Perhaps lower in rev-vdW-DF2 and optB88-vdW. Any metal from the precursor by itself grows at this compound face's rates, though it would soon cover the face, so such growth may be false. The precursor's carbon has no sink in the model's main runs, so any that stays shuts the face, and limits the growth by assumption. A lack of deposition by the precursor alone, or a window's upper end, is therefore no sign that it's stable. In the other limit, if its carbon can also become graphite with no barrier, which may be too easy, the precursor alone first goes on depositing at 150 °C in rev-vdW-DF2. Only bare C atoms and chains become graphite, so any other fragments can jam the face, and delay that by over 100 K. Near or below the simulated amounts of N*, DFT's layers rebuild the face or react, so their saturation is unsure, and a real face may go on reacting.", "rev-vdW-DF2": 323.0, "r²SCAN+rVV10": 348.0, "optB88-vdW": 323.0}, {"member": "C54-TiSi₂(131)", "note": "None up to 923 K in RPBE. Perhaps lower in rev-vdW-DF2, r²SCAN+rVV10 and optB88-vdW. The precursor's carbon has no sink in the model's main runs, so any that stays shuts the face, and limits the growth by assumption. A lack of deposition by the precursor alone, or a window's upper end, is therefore no sign that it's stable. In the other limit, if its carbon can also become graphite with no barrier, which may be too easy, the precursor alone first goes on depositing at 375 °C in rev-vdW-DF2. Only bare C atoms and chains become graphite, so any other fragments can jam the face, and delay that by over 100 K. Near or below the simulated amounts of N*, DFT's layers rebuild the face or react, so their saturation is unsure, and a real face may go on reacting.", "rev-vdW-DF2": 323.0, "r²SCAN+rVV10": 323.0, "optB88-vdW": 323.0}, {"member": "TiSi(210)", "note": "None up to 923 K in RPBE. Perhaps lower in rev-vdW-DF2 and optB88-vdW. With shared crowding, 398 K. Any metal from the precursor by itself grows at this compound face's rates, though it would soon cover the face, so such growth may be false. The precursor's carbon has no sink in the model's main runs, so any that stays shuts the face, and limits the growth by assumption. A lack of deposition by the precursor alone, or a window's upper end, is therefore no sign that it's stable. In the other limit, if its carbon can also become graphite with no barrier, which may be too easy, the precursor alone first goes on depositing at 200 °C in rev-vdW-DF2. Only bare C atoms and chains become graphite, so any other fragments can jam the face, and delay that by over 100 K. Near or below the simulated amounts of N*, DFT's layers rebuild the face or react, so their saturation is unsure, and a real face may go on reacting.", "rev-vdW-DF2": 323.0, "r²SCAN+rVV10": 398.0, "optB88-vdW": 323.0}, {"member": "Ti₅Si₃(0001)", "note": "None up to 923 K in RPBE. Perhaps lower in rev-vdW-DF2, r²SCAN+rVV10 and optB88-vdW. The precursor's carbon has no sink in the model's main runs, so any that stays shuts the face, and limits the growth by assumption. A lack of deposition by the precursor alone, or a window's upper end, is therefore no sign that it's stable. In the other limit, if its carbon can also become graphite with no barrier, which may be too easy, the precursor alone still stops up to 650 °C in rev-vdW-DF2. Other residues, or fragments that don't reach bare C, can still shut the face, so that is no sign of stability either.", "rev-vdW-DF2": 323.0, "r²SCAN+rVV10": 323.0, "optB88-vdW": 323.0}], "agreement": {"margin": 25.0, "all methods": {"on_each_member's_sign": {"agree": 5, "disagree": 0}, "on_each_pair's_order": {"agree": 0, "disagree": 0, "too_close_to_tell": 10}}, "r²SCAN+rVV10 against rev-vdW-DF2": {"on_each_member's_sign": {"agree": 5, "disagree": 0}, "on_each_pair's_order": {"agree": 0, "disagree": 0, "too_close_to_tell": 10}, "mean_difference": 20.0, "mean_absolute_difference_as_percent_of_the_mean_size": 6.2, "mean_absolute_difference_in_changes_between_members_as_percent_of_their_mean_size": null}, "optB88-vdW against rev-vdW-DF2": {"on_each_member's_sign": {"agree": 5, "disagree": 0}, "on_each_pair's_order": {"agree": 0, "disagree": 0, "too_close_to_tell": 10}, "mean_difference": 0.0, "mean_absolute_difference_as_percent_of_the_mean_size": 0.0, "mean_absolute_difference_in_changes_between_members_as_percent_of_their_mean_size": null}}}, {"quantity": "the lowest temperature at which the precursor by itself goes on depositing if its carbon can also become graphite with no barrier, in K", "methods_and_checks": ["Our own mean-field simulations of thermal ALD on one face of the film, every 25 °C from 50 to 650 °C, with rate constants from plane-wave DFT: rev-vdW-DF2's structures and vibrations, and each functional's single points. Doses are 10 Pa of the precursor for 2 s and 100 Pa of each co-reactant for 10 s. optB88-vdW is close kin to rev-vdW-DF2, and RPBE has no dispersion, which can give a molecule a false barrier to landing. The model has only the film's own surface and buries free carbon only where a quantity says so, so it can miss the decomposition that ends a real window. It assumes that by-products never return, so that an uphill cycle can run, that a dose of Si or B limits itself, and that just one layer of a compound film can react in a cycle, and mixes freely. It also assumes that H and a co-reactant's own species don't crowd the precursor's, though in DFT's layers they do. Many windows rest on that, so a note gives rev-vdW-DF2's value with shared crowding where it differs. Each cycle has its own list of steps, whose choice can change a carbon-bearing precursor's growth hundreds of times, and decide whether there is any. A full layer can jam, since a step's products need their whole size in it, which can give a false lack of growth. Growth can be very sensitive to those sizes: making one residue 7% smaller cut one cycle's a hundredfold, and giving fragments that differ only in H their own sizes, in place of one, moved some onsets by over 200 K, in several functionals alike. Growth counts as the film's where it's near its composition, the precursor doesn't go on depositing with its residues, and no one foreign solid stays favoured, with over one atom a nm² of its foreign elements on the face, through all the doses (in unlimited growth, the precursor's) of the last cycle, or of most of the last ones where they swing. One usually is after some dose, so a real film may be impure. Growth doesn't count as self-limited where a longer dose of the precursor, or of a co-reactant with Al or Zn, was found to raise the deposit steeply, to several layers. All four functionals put every checked deposition from a halide, a carbonyl or RuO4 too far uphill, by about half of its enthalpy's mean size, so a lack of growth, or etching, may be false even where they agree. This model missed our pass mark against published processes (70% of each outcome right, and temperatures within 50 K, better than guessing their median and 75% in order). So did an earlier version, whose cases guided its changes. It ran at its own doses, on flat faces, and is fitted to no case, but wasn't built blind to any. Growth counted, self-limited or not, at any temperature that the paper tried, unless one foreign solid stayed favoured. The figures are rev-vdW-DF2's. Its new cases are too few for a pass. Of 6 processes that grew the metal, it grew it in 3, but all of those are just old cases with one more dose. In 6 that grew an oxide or a nitride, it grew no metal, but nothing else either. For 7 precursors, its temperatures of decomposition were a mean 219 K from the published ones (42% of the absolute temperature; +162 K with its sign), or 120 K (23%; +40 K) if their carbon can become graphite, against 85 K for guessing their median. Many of the published ones are only upper bounds, and one is disputed. On the old cases, which are no test of the changes, it grew the metal in 19 of the 24 that did (RPBE in 4, and rev-vdW-DF2 in 2 if every adsorbate crowds every other), and wrongly in 3 of the 11 that didn't. It was off by 78 K (16%; +58 K) in 18 lowest reported temperatures of growth, against 47 K for guessing, and by 267 K (50%; +255 K) in 8 of decomposition, or 126 K (24%; +37 K) with graphite, against 86 K. Temperatures outside 50 to 650 °C count as those ends, and without graphite 9 of the 15 precursors didn't decompose below 650 °C. Most of the processes that grew the metal burn the ligands of Ru, Rh or Ir, and none confirms the model's growth from a chloride, or of a silicide or an aluminide. The model also missed our pass mark on published processes for Co, Cu, Ni, Pt, W and four nitrides, with no silicide or aluminide among them. They were listed beforehand, but the model was then changed after runs on closely related cycles, and a few weren't calculated. In rev-vdW-DF2 it grew the metal in 13 of 15 that did (7 if every adsorbate crowds every other, and 4 in RPBE), though two of those were only a Cu precursor's own decomposition. The count stayed at 13 until more of nitrogen's steps were added, which made it 14, but that came after these results had been seen, so the gain is no test. It grew the metal in just 2 of 12 more that had been set aside as poorer tests. It grew a conducting nitride in 2 of 10 that did, and only from 450 °C. Of 28 that gave an oxide, another nitride or nothing, it wrongly grew the conductor in 11 (4 with that crowding), and nothing in 14. With O₂ or O₃ as the only co-reactant, all 12 processes of Co, Cu, Ni and W really gave oxides, but it gave the metal in 7. It was off by a mean 122 K (23% of the absolute temperature; +89 K with its sign) in 11 lowest reported temperatures of growth, most of all on the nitrides, against 79 K for guessing their median. In 11 temperatures of decomposition, many only bounds and none on Cu or Ni, it was off by 264 K (51%; +264 K), or 135 K (26%; +84 K) with graphite, against 66 K. Those figures count as 650 °C the 2 that didn't grow below that, and the 7 that didn't decompose (1 with graphite)."], "members": [{"member": "C49-TiSi₂(021)", "note": "No temperature can be given in RPBE. With shared crowding, none. The precursor's carbon has no sink in the model's main runs, so any that stays shuts the face, and limits the growth by assumption. A lack of deposition by the precursor alone, or a window's upper end, is therefore no sign that it's stable. In the other limit, if its carbon can also become graphite with no barrier, which may be too easy, the precursor alone first goes on depositing at 600 °C in rev-vdW-DF2. Only bare C atoms and chains become graphite, so any other fragments can jam the face, and delay that by over 100 K.", "rev-vdW-DF2": 873.0, "r²SCAN+rVV10": 923.0, "optB88-vdW": 898.0}, {"member": "C54-TiSi₂(111)", "note": "No temperature can be given in RPBE. Any metal from the precursor by itself grows at this compound face's rates, though it would soon cover the face, so such growth may be false. The precursor's carbon has no sink in the model's main runs, so any that stays shuts the face, and limits the growth by assumption. A lack of deposition by the precursor alone, or a window's upper end, is therefore no sign that it's stable. In the other limit, if its carbon can also become graphite with no barrier, which may be too easy, the precursor alone first goes on depositing at 150 °C in rev-vdW-DF2. Only bare C atoms and chains become graphite, so any other fragments can jam the face, and delay that by over 100 K. Near or below the simulated amounts of N*, DFT's layers rebuild the face or react, so their saturation is unsure, and a real face may go on reacting.", "rev-vdW-DF2": 423.0, "r²SCAN+rVV10": 448.0, "optB88-vdW": 423.0}, {"member": "C54-TiSi₂(131)", "note": "No temperature can be given in RPBE. With shared crowding, 623 K. The precursor's carbon has no sink in the model's main runs, so any that stays shuts the face, and limits the growth by assumption. A lack of deposition by the precursor alone, or a window's upper end, is therefore no sign that it's stable. In the other limit, if its carbon can also become graphite with no barrier, which may be too easy, the precursor alone first goes on depositing at 375 °C in rev-vdW-DF2. Only bare C atoms and chains become graphite, so any other fragments can jam the face, and delay that by over 100 K. Near or below the simulated amounts of N*, DFT's layers rebuild the face or react, so their saturation is unsure, and a real face may go on reacting.", "rev-vdW-DF2": 648.0, "r²SCAN+rVV10": 923.0, "optB88-vdW": 673.0}, {"member": "TiSi(210)", "note": "No temperature can be given in RPBE. With shared crowding, 498 K. Any metal from the precursor by itself grows at this compound face's rates, though it would soon cover the face, so such growth may be false. The precursor's carbon has no sink in the model's main runs, so any that stays shuts the face, and limits the growth by assumption. A lack of deposition by the precursor alone, or a window's upper end, is therefore no sign that it's stable. In the other limit, if its carbon can also become graphite with no barrier, which may be too easy, the precursor alone first goes on depositing at 200 °C in rev-vdW-DF2. Only bare C atoms and chains become graphite, so any other fragments can jam the face, and delay that by over 100 K. Near or below the simulated amounts of N*, DFT's layers rebuild the face or react, so their saturation is unsure, and a real face may go on reacting.", "rev-vdW-DF2": 473.0, "r²SCAN+rVV10": 523.0, "optB88-vdW": 498.0}, {"member": "Ti₅Si₃(0001)", "note": "No temperature can be given in rev-vdW-DF2, r²SCAN+rVV10, optB88-vdW and RPBE. The precursor's carbon has no sink in the model's main runs, so any that stays shuts the face, and limits the growth by assumption. A lack of deposition by the precursor alone, or a window's upper end, is therefore no sign that it's stable. In the other limit, if its carbon can also become graphite with no barrier, which may be too easy, the precursor alone still stops up to 650 °C in rev-vdW-DF2. Other residues, or fragments that don't reach bare C, can still shut the face, so that is no sign of stability either."}], "agreement": {"margin": 25.0, "all methods": {"on_each_member's_sign": {"agree": 4, "disagree": 0}, "on_each_pair's_order": {"agree": 5, "disagree": 0, "too_close_to_tell": 1}}, "r²SCAN+rVV10 against rev-vdW-DF2": {"on_each_member's_sign": {"agree": 4, "disagree": 0}, "on_each_pair's_order": {"agree": 5, "disagree": 0, "too_close_to_tell": 1}, "mean_difference": 100.0, "mean_absolute_difference_as_percent_of_the_mean_size": 16.5, "mean_absolute_difference_in_changes_between_members_as_percent_of_their_mean_size": 49.2}, "optB88-vdW against rev-vdW-DF2": {"on_each_member's_sign": {"agree": 4, "disagree": 0}, "on_each_pair's_order": {"agree": 6, "disagree": 0}, "mean_difference": 18.8, "mean_absolute_difference_as_percent_of_the_mean_size": 3.1, "mean_absolute_difference_in_changes_between_members_as_percent_of_their_mean_size": 4.9}}}, {"quantity": "the width of the film's window of self-limited growth up to 400 °C, in K (25 for each temperature in it)", "methods_and_checks": ["Our own mean-field simulations of thermal ALD on one face of the film, every 25 °C from 50 to 650 °C, with rate constants from plane-wave DFT: rev-vdW-DF2's structures and vibrations, and each functional's single points. Doses are 10 Pa of the precursor for 2 s and 100 Pa of each co-reactant for 10 s. optB88-vdW is close kin to rev-vdW-DF2, and RPBE has no dispersion, which can give a molecule a false barrier to landing. The model has only the film's own surface and buries free carbon only where a quantity says so, so it can miss the decomposition that ends a real window. It assumes that by-products never return, so that an uphill cycle can run, that a dose of Si or B limits itself, and that just one layer of a compound film can react in a cycle, and mixes freely. It also assumes that H and a co-reactant's own species don't crowd the precursor's, though in DFT's layers they do. Many windows rest on that, so a note gives rev-vdW-DF2's value with shared crowding where it differs. Each cycle has its own list of steps, whose choice can change a carbon-bearing precursor's growth hundreds of times, and decide whether there is any. A full layer can jam, since a step's products need their whole size in it, which can give a false lack of growth. Growth can be very sensitive to those sizes: making one residue 7% smaller cut one cycle's a hundredfold, and giving fragments that differ only in H their own sizes, in place of one, moved some onsets by over 200 K, in several functionals alike. Growth counts as the film's where it's near its composition, the precursor doesn't go on depositing with its residues, and no one foreign solid stays favoured, with over one atom a nm² of its foreign elements on the face, through all the doses (in unlimited growth, the precursor's) of the last cycle, or of most of the last ones where they swing. One usually is after some dose, so a real film may be impure. Growth doesn't count as self-limited where a longer dose of the precursor, or of a co-reactant with Al or Zn, was found to raise the deposit steeply, to several layers. All four functionals put every checked deposition from a halide, a carbonyl or RuO4 too far uphill, by about half of its enthalpy's mean size, so a lack of growth, or etching, may be false even where they agree. This model missed our pass mark against published processes (70% of each outcome right, and temperatures within 50 K, better than guessing their median and 75% in order). So did an earlier version, whose cases guided its changes. It ran at its own doses, on flat faces, and is fitted to no case, but wasn't built blind to any. Growth counted, self-limited or not, at any temperature that the paper tried, unless one foreign solid stayed favoured. The figures are rev-vdW-DF2's. Its new cases are too few for a pass. Of 6 processes that grew the metal, it grew it in 3, but all of those are just old cases with one more dose. In 6 that grew an oxide or a nitride, it grew no metal, but nothing else either. For 7 precursors, its temperatures of decomposition were a mean 219 K from the published ones (42% of the absolute temperature; +162 K with its sign), or 120 K (23%; +40 K) if their carbon can become graphite, against 85 K for guessing their median. Many of the published ones are only upper bounds, and one is disputed. On the old cases, which are no test of the changes, it grew the metal in 19 of the 24 that did (RPBE in 4, and rev-vdW-DF2 in 2 if every adsorbate crowds every other), and wrongly in 3 of the 11 that didn't. It was off by 78 K (16%; +58 K) in 18 lowest reported temperatures of growth, against 47 K for guessing, and by 267 K (50%; +255 K) in 8 of decomposition, or 126 K (24%; +37 K) with graphite, against 86 K. Temperatures outside 50 to 650 °C count as those ends, and without graphite 9 of the 15 precursors didn't decompose below 650 °C. Most of the processes that grew the metal burn the ligands of Ru, Rh or Ir, and none confirms the model's growth from a chloride, or of a silicide or an aluminide. The model also missed our pass mark on published processes for Co, Cu, Ni, Pt, W and four nitrides, with no silicide or aluminide among them. They were listed beforehand, but the model was then changed after runs on closely related cycles, and a few weren't calculated. In rev-vdW-DF2 it grew the metal in 13 of 15 that did (7 if every adsorbate crowds every other, and 4 in RPBE), though two of those were only a Cu precursor's own decomposition. The count stayed at 13 until more of nitrogen's steps were added, which made it 14, but that came after these results had been seen, so the gain is no test. It grew the metal in just 2 of 12 more that had been set aside as poorer tests. It grew a conducting nitride in 2 of 10 that did, and only from 450 °C. Of 28 that gave an oxide, another nitride or nothing, it wrongly grew the conductor in 11 (4 with that crowding), and nothing in 14. With O₂ or O₃ as the only co-reactant, all 12 processes of Co, Cu, Ni and W really gave oxides, but it gave the metal in 7. It was off by a mean 122 K (23% of the absolute temperature; +89 K with its sign) in 11 lowest reported temperatures of growth, most of all on the nitrides, against 79 K for guessing their median. In 11 temperatures of decomposition, many only bounds and none on Cu or Ni, it was off by 264 K (51%; +264 K), or 135 K (26%; +84 K) with graphite, against 66 K. Those figures count as 650 °C the 2 that didn't grow below that, and the 7 that didn't decompose (1 with graphite)."], "members": [{"member": "C49-TiSi₂(021)", "note": "The precursor's carbon has no sink in the model's main runs, so any that stays shuts the face, and limits the growth by assumption. A lack of deposition by the precursor alone, or a window's upper end, is therefore no sign that it's stable. In the other limit, if its carbon can also become graphite with no barrier, which may be too easy, the precursor alone first goes on depositing at 600 °C in rev-vdW-DF2. Only bare C atoms and chains become graphite, so any other fragments can jam the face, and delay that by over 100 K.", "rev-vdW-DF2": 0.0, "r²SCAN+rVV10": 0.0, "optB88-vdW": 0.0, "RPBE": 0.0}, {"member": "C54-TiSi₂(111)", "note": "Any metal from the precursor by itself grows at this compound face's rates, though it would soon cover the face, so such growth may be false. The precursor's carbon has no sink in the model's main runs, so any that stays shuts the face, and limits the growth by assumption. A lack of deposition by the precursor alone, or a window's upper end, is therefore no sign that it's stable. In the other limit, if its carbon can also become graphite with no barrier, which may be too easy, the precursor alone first goes on depositing at 150 °C in rev-vdW-DF2. Only bare C atoms and chains become graphite, so any other fragments can jam the face, and delay that by over 100 K. Near or below the simulated amounts of N* and Si*, DFT's layers rebuild the face or react, so their saturation is unsure, and a real face may go on reacting.", "rev-vdW-DF2": 0.0, "r²SCAN+rVV10": 0.0, "optB88-vdW": 0.0, "RPBE": 0.0}, {"member": "C54-TiSi₂(131)", "note": "The precursor's carbon has no sink in the model's main runs, so any that stays shuts the face, and limits the growth by assumption. A lack of deposition by the precursor alone, or a window's upper end, is therefore no sign that it's stable. In the other limit, if its carbon can also become graphite with no barrier, which may be too easy, the precursor alone first goes on depositing at 375 °C in rev-vdW-DF2. Only bare C atoms and chains become graphite, so any other fragments can jam the face, and delay that by over 100 K. Near or below the simulated amounts of N*, DFT's layers rebuild the face or react, so their saturation is unsure, and a real face may go on reacting.", "rev-vdW-DF2": 0.0, "r²SCAN+rVV10": 0.0, "optB88-vdW": 0.0, "RPBE": 0.0}, {"member": "TiSi(210)", "note": "Any metal from the precursor by itself grows at this compound face's rates, though it would soon cover the face, so such growth may be false. The precursor's carbon has no sink in the model's main runs, so any that stays shuts the face, and limits the growth by assumption. A lack of deposition by the precursor alone, or a window's upper end, is therefore no sign that it's stable. In the other limit, if its carbon can also become graphite with no barrier, which may be too easy, the precursor alone first goes on depositing at 200 °C in rev-vdW-DF2. Only bare C atoms and chains become graphite, so any other fragments can jam the face, and delay that by over 100 K. At 250 °C in rev-vdW-DF2 the cycles don't settle, but swing, and their mean is given. Such swings need the model's uniform layer, and may not be real. Near or below the simulated amounts of N*, DFT's layers rebuild the face or react, so their saturation is unsure, and a real face may go on reacting.", "rev-vdW-DF2": 0.0, "r²SCAN+rVV10": 0.0, "optB88-vdW": 0.0, "RPBE": 0.0}, {"member": "Ti₅Si₃(0001)", "note": "The precursor's carbon has no sink in the model's main runs, so any that stays shuts the face, and limits the growth by assumption. A lack of deposition by the precursor alone, or a window's upper end, is therefore no sign that it's stable. In the other limit, if its carbon can also become graphite with no barrier, which may be too easy, the precursor alone still stops up to 650 °C in rev-vdW-DF2. Other residues, or fragments that don't reach bare C, can still shut the face, so that is no sign of stability either. In rev-vdW-DF2 at 350 to 400 °C a dose converts or removes nearly all of the main solid in the one layer within reach, so with a deeper reach it might go on.", "rev-vdW-DF2": 0.0, "r²SCAN+rVV10": 0.0, "optB88-vdW": 0.0, "RPBE": 0.0}], "agreement": {"margin": 25.0, "all methods but RPBE": {"on_each_member's_sign": {"agree": 0, "disagree": 0, "too_close_to_tell": 5}, "on_each_pair's_order": {"agree": 0, "disagree": 0, "too_close_to_tell": 10}}, "all methods": {"on_each_member's_sign": {"agree": 0, "disagree": 0, "too_close_to_tell": 5}, "on_each_pair's_order": {"agree": 0, "disagree": 0, "too_close_to_tell": 10}}, "r²SCAN+rVV10 against rev-vdW-DF2": {"on_each_member's_sign": {"agree": 0, "disagree": 0, "too_close_to_tell": 5}, "on_each_pair's_order": {"agree": 0, "disagree": 0, "too_close_to_tell": 10}, "mean_difference": 0.0, "mean_absolute_difference_as_percent_of_the_mean_size": null, "mean_absolute_difference_in_changes_between_members_as_percent_of_their_mean_size": null}, "optB88-vdW against rev-vdW-DF2": {"on_each_member's_sign": {"agree": 0, "disagree": 0, "too_close_to_tell": 5}, "on_each_pair's_order": {"agree": 0, "disagree": 0, "too_close_to_tell": 10}, "mean_difference": 0.0, "mean_absolute_difference_as_percent_of_the_mean_size": null, "mean_absolute_difference_in_changes_between_members_as_percent_of_their_mean_size": null}, "RPBE against rev-vdW-DF2": {"on_each_member's_sign": {"agree": 0, "disagree": 0, "too_close_to_tell": 5}, "on_each_pair's_order": {"agree": 0, "disagree": 0, "too_close_to_tell": 10}, "mean_difference": 0.0, "mean_absolute_difference_as_percent_of_the_mean_size": null, "mean_absolute_difference_in_changes_between_members_as_percent_of_their_mean_size": null}}}]}